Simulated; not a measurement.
{"formula": "Fr5InCl6", "space_group": "C2/m", "property": "Bader charges", "method": {"name": "r²SCAN+rVV10, with Bader's analysis of the density", "program": "our DFT code", "known_error": "In our tests on over 100 crystals, our DFT code's and VASP's mean charges of an element differed by 0.01 e in the median, and by about 0.3 e at most, in perchlorates, where our DFT code's match a calculation with all the electrons."}, "notes": ["A Bader charge is not an oxidation state: in a salt it's usually smaller, and in an alloy it also counts how the atoms share the space.", "Our own script averages the atoms' charges, and gives any maximum of the density on a bond between two like atoms of a non-metal or metalloid to those atoms.", "The values leave out spin–orbit coupling.", "The remaining notes are on the crystal's structure and ground state.", "Nearly all the compounds of Fr from which the hull is built are copies of like elements' compounds, so a missing competing phase is likelier than usual.", "The gap of a halide in r²SCAN+rVV10 is typically 25 to 35% too narrow, by our tests."], "structure": {"cell": {"a": 8.507, "b": 14.703, "c": 8.493, "beta": 109.55}, "sites": [["Fr", "2a", 0, 0, 0], ["Fr", "4g", 0, 0.3278, 0], ["Fr", "4h", 0, 0.1647, 0.5], ["In", "2d", 0, 0.5, 0.5], ["Cl", "4i", 0.2695, 0, 0.7448], ["Cl", "8j", 0.2341, 0.3436, 0.736]], "relaxed_in": "r²SCAN+rVV10", "starting_structure": "a guess, made by putting other elements into another crystal's structure, with its cell estimated from like compounds, by learned potentials and a fit to DFT's volumes"}, "values": {"mean_charges_e": {"Fr": 0.86, "In": 0.78, "Cl": -0.85}, "mean_basin_volumes_Å3": {"Fr": 44.6, "In": 34.3, "Cl": 38.3}}, "ground_state": {"method": "r²SCAN+rVV10", "program": "our DFT code", "energy_above_hull_meV_per_atom": 80, "magnetic_order": "none"}, "notes_on_the_results": {"notes": ["The basins leave out 3% of the cell, where the density is under 0.001 electrons per bohr³."]}, "run_times": {"this_property": ["Our DFT code, r²SCAN+rVV10 single point with Bader charges (12 atoms, 100 k-points): 46 s on 16 vCPUs (Intel Xeon)."]}}